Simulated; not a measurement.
{"formula": "PdZr2S4", "space_group": "Cm", "property": "Bader charges", "method": {"name": "r²SCAN, with Bader's analysis of the density", "program": "our DFT code", "known_error": "In our tests on over 100 crystals, our DFT code's and VASP's mean charges of an element differed by 0.01 e in the median, and by about 0.3 e at most, in perchlorates, where our DFT code's match a calculation with all the electrons."}, "notes": ["Sites are numbered by element in the order of the structure's list, and are given only where an element's atoms differ by 0.05 e or more.", "A Bader charge is not an oxidation state: in a salt it's usually smaller, and in an alloy it also counts how the atoms share the space.", "Our own script averages the atoms' charges, and gives any maximum of the density on a bond between two like atoms of a non-metal or metalloid to those atoms."], "structure": {"cell": {"a": 13.867, "b": 3.749, "c": 6.446, "beta": 117.38}, "sites": [["Pd", "2a", 0, 0, 0], ["Zr", "2a", 0.1886, 0, 0.5173], ["Zr", "2a", 0.6691, 0, 0.0126], ["S", "2a", 0.0626, 0, 0.7158], ["S", "2a", 0.2952, 0, 0.2902], ["S", "2a", 0.5651, 0, 0.2605], ["S", "2a", 0.7988, 0, 0.8093]], "relaxed_in": "r²SCAN", "starting_structure": "a guess, made by putting other elements into another crystal's structure, and relaxing or resizing it with learned potentials"}, "values": {"mean_charges_e": {"Pd": 0.09, "Zr": 2.11, "S": -1.08}, "charges_of_unlike_sites_e": {"S1": -1.05, "S2": -1.11, "S3": -1.03, "S4": -1.12}, "mean_basin_volumes_Å3": {"Pd": 19.5, "Zr": 12.5, "S": 26.1}}, "ground_state": {"method": "r²SCAN", "program": "our DFT code", "energy_above_hull_meV_per_atom": 15, "magnetic_order": "none"}, "notes_on_the_results": {"notes": ["The remaining notes are on the crystal's structure and ground state.", "At its size, the gap in r²SCAN is typically 20 to 40% too narrow, by our tests, and can be under half the real one."]}, "run_times": {"this_property": ["Our DFT code, r²SCAN single point with Bader charges (7 atoms, 240 k-points): 21 s on 4 vCPUs (AMD EPYC)."]}}